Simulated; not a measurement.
{"material": "P4/nmm BaZrN₂(001) on P6₃/mmc SrIn₂P₂(0001)", "family": "junctions of semiconductors and insulators", "design": {"substrate": "SrIn2P2", "film": "BaZrN2", "fit": 1}, "method": "One abrupt interface between two stoichiometric slabs in vacuum, at 0 K, with the film strained to the substrate. Indices are on the axes of each space group's standard setting. Each crystal was relaxed beforehand in r²SCAN+rVV10 in VASP. The learned potential PET-MAD ranked its faces and endings, and with D3 chose the arrangement, and but for magnetic metals and some other magnets set the film's thinning and inner displacements and each slab's far face, which DFT holds as they are. r²SCAN+rVV10 in our DFT code (PAW, 480 eV, dipole correction) relaxed up to 6 Å on each side of the interface, and the same atoms of each slab alone, for up to three pairs of endings. The values are those of the pair with the highest work of separation less the cost of its two cuts, which is the potential's less what the bare slabs gain in DFT. Band edges are those of the unstrained bulk crystals in HSE06, plus any spin–orbit shift from r²SCAN in VASP, lined up by the atoms' potentials in each slab's middle, and followed to the interface along any field there.", "check_against_measurements": {"summary": "The valence offsets were compared with published measurements on 103 pairs, whatever face was measured, and the conduction offsets on 40, many of them derived from measured gaps. They were 0.91 and 0.93 eV off (root mean square). Half of the valence offsets were within 0.38 eV, but 19 missed by over 1 eV, and the worst by 3.9 eV. Sorted afterwards, those with a face that is said to be made neutral by a partly filled plane, or with a warning of a field, did no better than predicting no change, and those with a gap of over 6 eV were about 1.2 eV off. The work and the dipole are unchecked. About a fifth of the library was added after this comparison: most of its magnets, ordered alloys and semimetals, every crystal of over 24 atoms, and those with Pr, Nd or a noble gas.", "properties": {"valence offset": {"bar": "missed, with a mean error in a change of 0.92 eV, against a bar of 0.35 and 1.76 for predicting no change", "least_change_taken_as_resolved": "0.95 eV"}, "conduction offset": {"bar": "missed, with a mean error in a change of 0.70 eV, against a bar of 0.35 and 1.42 for predicting no change", "least_change_taken_as_resolved": "0.95 eV"}}}, "warnings": ["Nothing tests how far the two crystals would react in time, or whether this interface could be grown. Other faces, endings or oxygen contents can give very different values."], "caution": "Some of these results are doubtful; see the notes after them.", "substrate": {"formula": "SrIn2P2", "space_group": "P6_3/mmc", "lattice_lengths_A": [4.108, 4.108, 17.88], "face": "(0001)", "cells_in_the_ending": 1, "outer_planes_before_relaxing": "In, P at 1.1 Å", "on_the_relaxed_bare_face": "each element's outermost atom lies at a depth of 0.0 Å for In, 1.6 Å for P and 3.6 Å for Sr", "hse06_gap_eV": 1.0, "r2scan_rvv10_gap_without_spin_orbit_coupling_eV": 0.78, "spin_orbit_coupling_included": true, "bare_ionisation_energy_eV": 4.6, "bare_electron_affinity_eV": 3.6}, "film": {"formula": "BaZrN2", "space_group": "P4/nmm", "lattice_lengths_A": [4.163, 4.163, 8.362], "face": "(001)", "cells_in_the_ending": 1, "outer_planes_before_relaxing": "BaN, Zr at 2.2 Å, N₂ at 2.9 Å", "on_the_relaxed_bare_face": "each element's outermost atom lies at a depth of 0.0 Å for Ba, 0.2 Å for N and 2.2 Å for Zr", "note": "The lattice lengths are the unstrained crystal's, and the bare levels the strained film's.", "hse06_gap_eV": 1.98, "r2scan_rvv10_gap_without_spin_orbit_coupling_eV": 1.43, "spin_orbit_coupling_included": true, "bare_ionisation_energy_eV": 2.82, "bare_electron_affinity_eV": 0.84}, "fit": "5 cells of BaZrN₂(001) on 6 of SrIn₂P₂(0001), with [100] along [11-20], in 87.7 Å² and 210 atoms; the film is strained by +2.5% and −1.3% in the plane and −0.4% along its normal", "values": {"valence_offset_eV": -0.36, "conduction_offset_eV": 0.62, "work_of_separation_J_per_m2": 0.65, "shortest_distance_across_A": 2.17, "interface_dipole_eV": -2.14, "alignment": "straddling (type I), with the lower conduction edge in SrIn₂P₂ and the higher valence edge in SrIn₂P₂"}, "standard_errors": {}, "definitions": {"valence_offset_eV": "The film's valence edge less the substrate's.", "conduction_offset_eV": "The film's conduction edge less the substrate's.", "work_of_separation_J_per_m2": "The energy to part the interface into two relaxed slabs, with the film still strained.", "shortest_distance_across_A": "The shortest distance between an atom of the substrate and one of the film.", "interface_dipole_eV": "How far joining raises the film's levels against the substrate's, from where a common vacuum level puts them."}, "search": ["the learned potential PET-MAD, with D3's dispersion, relaxed 32 placings, and has a work of separation of 0.78 J/m² for this one", "SrIn₂P₂ ends, before relaxing and in one cell of its face, in In, P at 1.1 Å", "BaZrN₂ ends, before relaxing and in one cell of its face, in BaN, Zr at 2.2 Å, N₂ at 2.9 Å"], "other_endings": [], "bonding": "shortest distance across 2.17 Å (N–In, the film's atom first); contacts within 1.17 times their covalent radii and 0.7 Å of both atoms' shortest: N–In 1.1 per nm² at 2.17 Å, Ba–In 9.1 per nm² at 3.41–3.97 Å, Ba–P 1.1 per nm² at 3.68 Å", "structure": {"cell_A": [[4.108, 0.0, 0.0], [0.0, 21.344, 0.0], [0.0, 0.0, 64.0]], "symbols": "In P Sr P In In P Sr P In In P Sr P In In P Sr P In In P Sr P In In P Sr P In In P Sr P In In P Sr P In In P Sr P In In P Sr P In In P Sr P In In P Sr P In In P Sr P In In P Sr P In In P Sr P In In P Sr P In In P Sr P In In P Sr P In Ba N Zr N N Zr N Ba Ba N Zr N N Zr N Ba Ba N Zr N N Zr N Ba Ba N Zr N N Zr N Ba Ba N Zr N N Zr N Ba Ba N Zr N N Zr N Ba Ba N Zr N N Zr N Ba Ba N Zr N N Zr N Ba Ba N Zr N N Zr N Ba Ba N Zr N N Zr N Ba Ba N Zr N N Zr N Ba Ba N Zr N N Zr N Ba Ba N Zr N N Zr N Ba Ba N Zr N N Zr N Ba Ba N Zr N N Zr N Ba", "substrate_atoms": 90, "positions_from_the_learned_potential_A": [[2.05, 1.19, 6.83], [4.11, 2.37, 8.04], [0.0, 0.0, 9.97], [2.05, 1.19, 11.95], [0.0, 2.37, 13.09], [0.0, 2.37, 15.86], [2.05, 1.19, 17.0], [0.0, 0.0, 18.95], [0.0, 2.37, 20.89], [2.05, 1.19, 22.03], [2.05, 1.19, 24.81], [0.0, 2.37, 25.94], [4.11, 21.33, 27.93], [2.05, 1.16, 29.77], [4.1, 2.35, 30.93], [4.11, 4.74, 6.83], [2.05, 5.93, 8.04], [2.05, 3.56, 9.97], [4.11, 4.74, 11.95], [2.05, 5.93, 13.09], [2.05, 5.93, 15.86], [4.11, 4.74, 17.0], [2.05, 3.56, 18.95], [2.05, 5.93, 20.89], [4.11, 4.74, 22.03], [4.11, 4.74, 24.81], [2.05, 5.93, 25.94], [2.05, 3.56, 27.95], [0.0, 4.75, 29.82], [2.06, 5.93, 31.08], [2.05, 8.3, 6.83], [4.11, 9.49, 8.04], [0.0, 7.12, 9.97], [2.05, 8.3, 11.95], [0.0, 9.49, 13.09], [0.0, 9.49, 15.86], [2.05, 8.3, 17.0], [4.11, 7.11, 18.95], [0.0, 9.49, 20.89], [2.05, 8.3, 22.03], [2.05, 8.3, 24.81], [0.0, 9.49, 25.94], [0.0, 7.08, 27.91], [2.06, 8.27, 29.67], [4.11, 9.07, 31.18], [4.11, 11.86, 6.83], [2.05, 13.05, 8.04], [2.05, 10.67, 9.97], [4.11, 11.86, 11.95], [2.05, 13.04, 13.09], [2.05, 13.04, 15.86], [4.11, 11.86, 17.0], [2.05, 10.67, 18.95], [2.05, 13.04, 20.89], [4.11, 11.86, 22.03], [4.11, 11.86, 24.81], [2.05, 13.04, 25.94], [2.05, 10.64, 27.96], [0.01, 11.78, 30.17], [2.06, 13.14, 30.83], [2.05, 15.42, 6.83], [4.11, 16.6, 8.04], [0.0, 14.23, 9.97], [2.05, 15.41, 11.95], [4.11, 16.6, 13.09], [4.11, 16.6, 15.86], [2.05, 15.41, 17.0], [0.0, 14.23, 18.95], [4.11, 16.6, 20.89], [2.05, 15.41, 22.03], [2.05, 15.41, 24.81], [4.11, 16.6, 25.94], [0.0, 14.27, 27.94], [2.06, 15.47, 29.89], [4.1, 16.77, 31.2], [4.11, 18.97, 6.83], [2.05, 20.16, 8.04], [2.05, 17.79, 9.97], [4.11, 18.97, 11.95], [2.05, 20.16, 13.09], [2.05, 20.16, 15.86], [4.11, 18.97, 17.0], [2.05, 17.79, 18.95], [2.05, 20.16, 20.89], [4.11, 18.97, 22.03], [4.11, 18.97, 24.81], [2.05, 20.16, 25.94], [2.05, 17.81, 27.95], [4.11, 18.98, 29.76], [2.05, 20.14, 31.09], [2.12, 13.12, 57.17], [0.06, 15.26, 56.84], [0.06, 15.26, 54.87], [2.12, 15.26, 54.06], [0.06, 13.12, 54.23], [2.11, 13.12, 53.43], [2.11, 13.13, 51.45], [0.06, 15.26, 51.27], [2.11, 13.13, 48.73], [0.06, 15.26, 48.55], [0.06, 15.26, 46.56], [2.11, 15.26, 45.76], [0.06, 13.13, 45.91], [2.11, 13.13, 45.11], [2.11, 13.13, 43.12], [0.06, 15.26, 42.94], [2.11, 13.13, 40.4], [0.06, 15.26, 40.22], [0.06, 15.25, 38.22], [2.11, 15.24, 37.45], [0.06, 13.12, 37.59], [2.11, 13.11, 36.74], [2.11, 13.14, 34.79], [0.07, 15.27, 34.39], [2.12, 8.85, 57.17], [0.06, 10.99, 56.84], [0.06, 10.99, 54.87], [2.12, 10.99, 54.06], [0.06, 8.86, 54.23], [2.11, 8.86, 53.43], [2.11, 8.86, 51.45], [0.06, 10.99, 51.27], [2.11, 8.86, 48.73], [0.06, 10.99, 48.55], [0.06, 10.99, 46.56], [2.11, 10.99, 45.76], [0.06, 8.86, 45.91], [2.11, 8.86, 45.11], [2.11, 8.86, 43.12], [0.06, 10.99, 42.94], [2.11, 8.86, 40.4], [0.06, 10.99, 40.22], [0.06, 11.0, 38.22], [2.11, 11.0, 37.47], [0.06, 8.87, 37.63], [2.11, 8.86, 36.79], [2.11, 8.92, 34.86], [0.06, 10.88, 34.27], [2.12, 4.58, 57.17], [0.06, 6.72, 56.84], [0.06, 6.72, 54.87], [2.12, 6.72, 54.06], [0.06, 4.59, 54.23], [2.11, 4.59, 53.43], [2.11, 4.59, 51.45], [0.06, 6.72, 51.27], [2.11, 4.59, 48.73], [0.06, 6.72, 48.55], [0.06, 6.72, 46.56], [2.11, 6.72, 45.76], [0.06, 4.59, 45.91], [2.11, 4.59, 45.11], [2.11, 4.59, 43.12], [0.06, 6.72, 42.94], [2.11, 4.59, 40.4], [0.06, 6.72, 40.22], [0.06, 6.73, 38.22], [2.12, 6.73, 37.49], [0.06, 4.59, 37.65], [2.11, 4.6, 36.81], [2.12, 4.59, 34.89], [0.02, 6.65, 34.23], [2.12, 0.31, 57.17], [0.06, 2.45, 56.84], [0.06, 2.45, 54.87], [2.12, 2.45, 54.06], [0.06, 0.32, 54.23], [2.11, 0.32, 53.43], [2.11, 0.32, 51.45], [0.06, 2.45, 51.27], [2.11, 0.32, 48.73], [0.06, 2.45, 48.55], [0.06, 2.45, 46.56], [2.11, 2.45, 45.76], [0.06, 0.32, 45.91], [2.11, 0.32, 45.11], [2.11, 0.32, 43.12], [0.06, 2.45, 42.94], [2.11, 0.32, 40.4], [0.06, 2.45, 40.22], [0.06, 2.45, 38.23], [2.11, 2.45, 37.48], [0.06, 0.31, 37.65], [2.12, 0.3, 36.81], [2.13, 0.34, 34.89], [0.08, 2.39, 34.47], [2.12, 17.39, 57.17], [0.06, 19.52, 56.84], [0.06, 19.53, 54.87], [2.12, 19.53, 54.06], [0.06, 17.39, 54.23], [2.11, 17.39, 53.43], [2.11, 17.39, 51.45], [0.06, 19.53, 51.27], [2.11, 17.39, 48.73], [0.06, 19.53, 48.55], [0.06, 19.53, 46.56], [2.11, 19.53, 45.76], [0.06, 17.39, 45.91], [2.11, 17.39, 45.11], [2.11, 17.39, 43.12], [0.06, 19.53, 42.94], [2.11, 17.39, 40.4], [0.06, 19.53, 40.22], [0.06, 19.52, 38.23], [2.12, 19.51, 37.5], [0.06, 17.38, 37.64], [2.11, 17.4, 36.8], [2.11, 17.39, 34.87], [4.11, 19.47, 34.21]], "relaxed_positions_A": [[2.05, 1.19, 6.83], [4.11, 2.37, 8.04], [0.0, 0.0, 9.97], [2.05, 1.19, 11.95], [0.0, 2.37, 13.09], [0.0, 2.37, 15.86], [2.05, 1.19, 17.0], [0.0, 0.0, 18.95], [0.0, 2.37, 20.89], [2.05, 1.19, 22.03], [2.05, 1.19, 24.81], [0.0, 2.37, 25.94], [4.1, 21.33, 27.83], [2.04, 1.18, 29.69], [4.09, 2.39, 30.71], [4.11, 4.74, 6.83], [2.05, 5.93, 8.04], [2.05, 3.56, 9.97], [4.11, 4.74, 11.95], [2.05, 5.93, 13.09], [2.05, 5.93, 15.86], [4.11, 4.74, 17.0], [2.05, 3.56, 18.95], [2.05, 5.93, 20.89], [4.11, 4.74, 22.03], [4.11, 4.74, 24.81], [2.05, 5.93, 25.94], [2.05, 3.58, 27.84], [-0.0, 4.77, 29.75], [2.06, 5.88, 31.06], [2.05, 8.3, 6.83], [4.11, 9.49, 8.04], [0.0, 7.12, 9.97], [2.05, 8.3, 11.95], [0.0, 9.49, 13.09], [0.0, 9.49, 15.86], [2.05, 8.3, 17.0], [4.11, 7.11, 18.95], [0.0, 9.49, 20.89], [2.05, 8.3, 22.03], [2.05, 8.3, 24.81], [0.0, 9.49, 25.94], [0.0, 7.11, 27.83], [2.05, 8.3, 29.69], [4.11, 9.2, 30.98], [4.11, 11.86, 6.83], [2.05, 13.05, 8.04], [2.05, 10.67, 9.97], [4.11, 11.86, 11.95], [2.05, 13.04, 13.09], [2.05, 13.04, 15.86], [4.11, 11.86, 17.0], [2.05, 10.67, 18.95], [2.05, 13.04, 20.89], [4.11, 11.86, 22.03], [4.11, 11.86, 24.81], [2.05, 13.04, 25.94], [2.06, 10.72, 28.02], [0.03, 11.87, 30.55], [2.09, 13.01, 31.81], [2.05, 15.42, 6.83], [4.11, 16.6, 8.04], [0.0, 14.23, 9.97], [2.05, 15.41, 11.95], [4.11, 16.6, 13.09], [4.11, 16.6, 15.86], [2.05, 15.41, 17.0], [0.0, 14.23, 18.95], [4.11, 16.6, 20.89], [2.05, 15.41, 22.03], [2.05, 15.41, 24.81], [4.11, 16.6, 25.94], [-0.0, 14.23, 28.04], [2.05, 15.28, 30.24], [4.1, 16.76, 30.91], [4.11, 18.97, 6.83], [2.05, 20.16, 8.04], [2.05, 17.79, 9.97], [4.11, 18.97, 11.95], [2.05, 20.16, 13.09], [2.05, 20.16, 15.86], [4.11, 18.97, 17.0], [2.05, 17.79, 18.95], [2.05, 20.16, 20.89], [4.11, 18.97, 22.03], [4.11, 18.97, 24.81], [2.05, 20.16, 25.94], [2.05, 17.78, 27.91], [4.1, 19.01, 29.76], [2.05, 20.24, 31.05], [2.12, 13.1, 56.65], [0.06, 15.24, 56.32], [0.06, 15.24, 54.35], [2.12, 15.24, 53.54], [0.06, 13.1, 53.71], [2.12, 13.1, 52.91], [2.12, 13.11, 50.92], [0.06, 15.24, 50.75], [2.12, 13.1, 48.2], [0.06, 15.24, 48.03], [0.06, 15.24, 46.04], [2.12, 15.24, 45.24], [0.06, 13.11, 45.38], [2.12, 13.11, 44.58], [2.12, 13.11, 42.6], [0.06, 15.24, 42.42], [2.12, 13.1, 39.87], [0.06, 15.24, 39.7], [0.06, 15.21, 37.69], [2.12, 15.17, 36.85], [0.06, 13.11, 36.86], [2.11, 13.1, 36.07], [2.11, 13.11, 33.98], [0.08, 15.49, 34.07], [2.12, 8.83, 56.65], [0.06, 10.97, 56.32], [0.06, 10.97, 54.35], [2.12, 10.97, 53.54], [0.06, 8.84, 53.71], [2.12, 8.84, 52.91], [2.12, 8.84, 50.92], [0.06, 10.97, 50.75], [2.12, 8.84, 48.2], [0.06, 10.97, 48.03], [0.06, 10.97, 46.04], [2.12, 10.97, 45.24], [0.06, 8.84, 45.38], [2.12, 8.84, 44.58], [2.12, 8.84, 42.6], [0.06, 10.97, 42.42], [2.12, 8.84, 39.87], [0.06, 10.97, 39.7], [0.06, 11.0, 37.69], [2.12, 11.04, 36.86], [0.06, 8.89, 37.1], [2.12, 8.83, 36.29], [2.12, 8.89, 34.34], [0.06, 10.72, 34.04], [2.12, 4.56, 56.65], [0.06, 6.7, 56.32], [0.06, 6.7, 54.35], [2.12, 6.7, 53.54], [0.06, 4.57, 53.71], [2.12, 4.57, 52.91], [2.12, 4.57, 50.92], [0.06, 6.7, 50.75], [2.12, 4.57, 48.2], [0.06, 6.7, 48.03], [0.06, 6.7, 46.04], [2.12, 6.7, 45.24], [0.06, 4.57, 45.38], [2.12, 4.57, 44.58], [2.12, 4.57, 42.6], [0.06, 6.7, 42.42], [2.12, 4.57, 39.87], [0.06, 6.7, 39.7], [0.06, 6.71, 37.73], [2.12, 6.73, 36.96], [0.06, 4.58, 37.13], [2.12, 4.58, 36.33], [2.12, 4.56, 34.38], [0.03, 6.56, 33.94], [2.12, 0.29, 56.65], [0.06, 2.43, 56.32], [0.06, 2.43, 54.35], [2.12, 2.43, 53.54], [0.06, 0.3, 53.71], [2.12, 0.3, 52.91], [2.12, 0.3, 50.92], [0.06, 2.43, 50.75], [2.12, 0.3, 48.2], [0.06, 2.43, 48.03], [0.06, 2.43, 46.04], [2.12, 2.43, 45.24], [0.06, 0.3, 45.38], [2.12, 0.3, 44.58], [2.12, 0.3, 42.6], [0.06, 2.43, 42.42], [2.12, 0.3, 39.87], [0.06, 2.43, 39.7], [0.06, 2.43, 37.73], [2.12, 2.43, 36.95], [0.06, 0.28, 37.14], [2.12, 0.28, 36.33], [2.13, 0.3, 34.39], [0.11, 2.4, 34.16], [2.12, 17.37, 56.65], [0.06, 19.5, 56.32], [0.06, 19.51, 54.35], [2.12, 19.51, 53.54], [0.06, 17.37, 53.71], [2.12, 17.37, 52.91], [2.12, 17.37, 50.92], [0.06, 19.51, 50.75], [2.12, 17.37, 48.2], [0.06, 19.51, 48.03], [0.06, 19.51, 46.04], [2.12, 19.51, 45.24], [0.06, 17.37, 45.38], [2.12, 17.37, 44.58], [2.12, 17.37, 42.6], [0.06, 19.51, 42.42], [2.12, 17.37, 39.87], [0.06, 19.51, 39.7], [0.06, 19.5, 37.73], [2.12, 19.48, 36.98], [0.06, 17.32, 37.09], [2.12, 17.39, 36.3], [2.13, 17.35, 34.34], [4.11, 19.6, 33.9]], "largest_force_eV_per_A": 0.052}, "notes_on_the_results": {"warnings": ["The slab of SrIn₂P₂ carries a field, by which its levels are put 0.14 eV lower at the interface than in its middle. The values are less sure for that.", "Alone, the slab of SrIn₂P₂ has states deep in its gap, as a face that isn't fully reconstructed does. Its bare levels, the dipole and the work may therefore be far from a real surface's, and so may the line-up where the crystals hardly bond.", "The joined cell has next to no gap in r²SCAN, so the offsets depend on how the states there are filled."]}, "run_times": ["structure search with the learned potential PET-MAD and D3 (210 atoms): 228 s on 16 vCPUs (AMD EPYC).", "r²SCAN+rVV10 potentials and edges of a bulk crystal in our DFT code, 2 runs (8 to 10 atoms): 4 to 7 s each on 16 vCPUs (AMD EPYC, Intel Xeon).", "HSE06 band edges of a bulk crystal in our DFT code, 2 runs (8 to 10 atoms): 7 to 23 s each on 16 vCPUs (AMD EPYC).", "r²SCAN+rVV10 relaxation of a slab in our DFT code, 4 runs (90 to 210 atoms): 329 to 3,941 s each on 16 vCPUs (AMD EPYC, Intel Xeon).", "r²SCAN+rVV10 single point of a slab in our DFT code (210 atoms): 513 s on 60 vCPUs (Intel Xeon).", "r²SCAN+rVV10 single point of a slab in our DFT code, 2 runs (90 to 120 atoms): 136 to 174 s each on 16 vCPUs (Intel Xeon)."]}